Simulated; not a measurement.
{"material": "I4/mcm CoSn₂(110) on R-3c LaAlO₃(10-11)", "family": "metals on semiconductors and insulators", "design": {"substrate": "LaAlO3", "film": "CoSn2", "fit": 1}, "method": "One abrupt interface between two stoichiometric slabs in vacuum, at 0 K, with the film strained to the substrate. Indices are on the axes of each space group's standard setting. Each crystal was relaxed beforehand in r²SCAN+rVV10 in VASP. The learned potential PET-MAD ranked its faces and endings, and with D3 chose the arrangement, and but for magnetic metals and some other magnets set the film's thinning and inner displacements and each slab's far face, which DFT holds as they are. r²SCAN+rVV10 in our DFT code (PAW, 480 eV, dipole correction) relaxed up to 6 Å on each side of the interface, and the same atoms of each slab alone, for up to three pairs of endings. The values are those of the pair with the highest work of separation less the cost of its two cuts, which is the potential's less what the bare slabs gain in DFT. Band edges are those of the unstrained bulk crystals in HSE06, plus any spin–orbit shift from r²SCAN in VASP, lined up by the atoms' potentials in each slab's middle, and followed to the interface along any field there.", "check_against_measurements": {"summary": "The barriers were compared with published measurements on 249 pairs, whatever face was measured and with a pair's two barriers related by its measured gap, and were 0.45 eV off for electrons and 0.53 for holes (root mean square), with the largest misses on wide gaps. Their differences between two substrates under one metal beat predicting none, though for electrons only narrowly without the gaps of over 5 eV, but those between two metals on one substrate didn't: they were 0.44 eV off against 0.38, though 70% of those measured at 0.2 eV or more had the right sign. The works were compared with those of 62 pairs, mostly from liquid drops on ceramics or glass and then raised by 28% (the median by which the solid metals' calculated surface energies exceed their liquids' measured surface tensions), and were 0.76 J/m² too high on average, most of all on nitrides, SiC and diamond, and their differences were worse than predicting none (1.04 against 0.54 J/m²). The dipole is unchecked. Where two metals' barriers were calculated to differ by 0.65 eV or more, the measured difference was typically a third of that, so a ranking of metals is the calculation's, and may not hold in real contacts. The 25 electron barriers that were calculated at 0.6 eV or less, with 1.5 eV or more for holes, were 0.5 eV too low on average. About a fifth of the library was added after this comparison: most of its magnets, ordered alloys and semimetals, every crystal of over 24 atoms, and those with Pr, Nd or a noble gas. Eleven electron barriers with those metals, seven of them Cr's, were then 0.77 eV off, or 0.43 without Cr on BN, which was 2.2 eV too low. Three more were stopped unfinished.", "properties": {"electron barrier": {"bar": "missed, with an error in a change of substrate of 0.63 eV, against a bar of 0.40 and 1.31 for predicting no change", "least_change_taken_as_resolved": "0.65 eV"}, "hole barrier": {"bar": "missed, with an error in a change of substrate of 0.80 eV, against a bar of 0.40 and 1.71 for predicting no change", "least_change_taken_as_resolved": "0.8 eV"}}, "failed": {"a barrier's change between two metals on one substrate": "an error of 0.44 eV, against a bar of 0.40 and 0.38 for predicting no change", "work of separation": "an error in a change of 1.04 J/m², against a bar of 0.45 and 0.54 for predicting no change"}}, "known_limit": "Against measurements of liquid metals on crystals with a gap, this method's works of separation did worse than predicting no change. They are those of ideal, clean faces, and can be many times the measured ones, above all on diamond, SiC and nitrides.", "warnings": ["Nothing tests how far the two crystals would react in time, or whether this interface could be grown. Other faces, endings or oxygen contents can give very different values."], "caution": "Some of these results are doubtful; see the notes after them.", "substrate": {"formula": "LaAlO3", "space_group": "R-3c", "lattice_lengths_A": [5.35, 5.35, 13.066], "face": "(10-11)", "cells_in_the_ending": 2, "outer_planes_before_relaxing": "LaO₃, Al₂ at 1.1 Å, La₂O₆ at 2.2 Å", "on_the_relaxed_bare_face": "each element's outermost atom lies at a depth of 0.0 Å for O, 0.2 Å for La and 1.5 Å for Al", "hse06_gap_eV": 5.24, "r2scan_rvv10_gap_without_spin_orbit_coupling_eV": 4.34, "spin_orbit_coupling_included": true, "bare_ionisation_energy_eV": 6.92, "bare_electron_affinity_eV": 1.68}, "film": {"formula": "CoSn2", "space_group": "I4/mcm", "lattice_lengths_A": [6.29, 6.29, 5.416], "face": "(110)", "cells_in_the_ending": 1, "outer_planes_before_relaxing": "Sn, Sn at 1.5 Å, Co₂ at 2.2 Å, Sn at 3.0 Å (the cut goes through a plane of Sn₂, and leaves it partly filled, with Sn)", "on_the_relaxed_bare_face": "each element's outermost atom lies at a depth of 0.0 Å for Sn and 2.6 Å for Co", "note": "The lattice lengths are the unstrained crystal's, and the bare levels the strained film's.", "bare_work_function_eV": 4.43}, "fit": "2 cells of CoSn₂(110) on 2 of LaAlO₃(10-11), with [001] along [1-210], in 49.4 Å² and 126 atoms; the film is strained by +3.9% and −1.2% in the plane and −0.4% along its normal", "values": {"electron_barrier_eV": 1.39, "hole_barrier_eV": 3.85, "work_of_separation_J_per_m2": 0.81, "shortest_distance_across_A": 2.1, "interface_dipole_eV": 1.35}, "standard_errors": {}, "definitions": {"electron_barrier_eV": "The substrate's conduction edge less the Fermi level.", "hole_barrier_eV": "The Fermi level less the substrate's valence edge.", "work_of_separation_J_per_m2": "The energy to part the interface into two relaxed slabs, with the film still strained.", "shortest_distance_across_A": "The shortest distance between an atom of the substrate and one of the film.", "interface_dipole_eV": "How far joining raises the film's levels against the substrate's, from where a common vacuum level puts them."}, "search": ["the learned potential PET-MAD, with D3's dispersion, relaxed 64 placings of 6 pairs of endings, and has a work of separation of 0.91 J/m² for this one", "LaAlO₃(10-11) is made neutral by a partly filled outer plane, and ends, before relaxing and in 2 cells of its face, in LaO₃, Al₂ at 1.1 Å, La₂O₆ at 2.2 Å", "CoSn₂ ends, before relaxing and in one cell of its face, in Sn, Sn at 1.5 Å, Co₂ at 2.2 Å, Sn at 3.0 Å (the cut goes through a plane of Sn₂, and leaves it partly filled, with Sn)"], "other_endings": ["in the same DFT with LaAlO₃ ending in LaO₃, Al₂ at 1.2 Å, La₂O₆ at 2.3 Å, which ranks 0.06 J/m² behind: electron barrier 1.41 eV, hole barrier 3.84 eV, dipole +1.19 eV and work of separation 0.79 J/m², with a bare ionisation energy of 7.07 eV for LaAlO₃ and Sn–O nearest across (its joined cell's furthest atom, of Sn, moved 1.98 Å; less sure, for a rearranged joined cell and a rearranged bare slab)", "in the same DFT with CoSn₂ ending in Sn, Co₂ at 0.7 Å, Sn at 1.5 Å, Sn₂ at 3.0 Å, which ranks 0.08 J/m² behind: electron barrier 1.15 eV, hole barrier 4.09 eV, dipole +1.63 eV and work of separation 0.85 J/m², with a bare work function of 4.46 eV for CoSn₂ and Sn–O nearest across (its joined cell's furthest atom, of O, moved 0.76 Å; less sure, for a rearranged bare slab)"], "bonding": "shortest distance across 2.10 Å (Sn–O, the film's atom first); contacts within 1.17 times their covalent radii and 0.7 Å of both atoms' shortest: Sn–O 2.0 per nm² at 2.10 Å, Sn–Al 2.0 per nm² at 2.98 Å, Sn–La 4.0 per nm² at 3.41–3.43 Å", "structure": {"cell_A": [[-2.68, 4.63, 0.0], [-7.999, -4.63, 0.0], [0.0, 0.0, 48.0]], "symbols": "La O O O Al Al O O La O La O O O Al Al O O La O La O O O Al Al O O La O La O O O Al Al O O La O La O O O Al Al O O La O La O O O Al Al O O La O La O O O Al Al O O La O La O O O Al Al O O La O La O O O Al Al O O O La Sn Sn Co Co Sn Sn Sn Sn Co Co Sn Sn Sn Sn Co Co Sn Sn Sn Sn Co Co Sn Sn Sn Sn Co Co Sn Sn Sn Sn Co Co Sn Sn", "substrate_atoms": 90, "positions_from_the_learned_potential_A": [[-2.86, -1.48, 7.14], [-4.02, 0.65, 7.34], [-3.16, 3.27, 7.48], [-4.75, -2.67, 6.88], [-7.98, 1.53, 8.43], [-2.89, 1.68, 8.35], [-2.52, -0.12, 9.22], [-7.95, -0.04, 9.18], [-2.74, 4.59, 9.3], [-6.63, 2.3, 9.34], [-5.34, 0.01, 9.38], [-1.38, 2.18, 9.29], [-4.04, 2.1, 9.67], [-6.64, -2.39, 9.34], [-2.68, -1.54, 10.48], [-8.04, -1.56, 10.28], [-4.09, -0.66, 11.38], [-9.41, -0.73, 11.37], [-8.07, 1.51, 11.56], [-1.42, -0.69, 11.57], [-2.64, 1.53, 11.55], [-6.75, -0.71, 11.48], [-5.5, 1.63, 11.68], [-8.03, -3.03, 11.59], [-2.7, 4.61, 12.59], [-5.37, -0.0, 12.6], [-5.35, -1.64, 13.57], [-2.7, 2.99, 13.57], [-2.68, -1.55, 13.7], [-9.29, 0.63, 13.7], [-8.02, -1.55, 13.7], [-3.95, 0.63, 13.7], [-6.62, 0.72, 13.82], [-1.28, 0.72, 13.82], [-5.35, -3.1, 14.79], [-2.69, 1.53, 14.79], [-6.76, -2.28, 15.76], [-4.1, 2.35, 15.76], [-0.02, -0.01, 15.88], [-4.09, -2.19, 15.88], [-5.35, -0.01, 15.88], [-1.43, 2.44, 15.88], [-8.02, 0.08, 16.0], [-2.68, 0.08, 16.0], [-2.68, -1.55, 16.97], [-8.02, -1.55, 16.97], [-8.01, -3.18, 17.94], [-5.35, 1.45, 17.94], [-5.34, -3.09, 18.06], [-3.95, 3.72, 18.06], [-2.68, 1.54, 18.06], [-6.61, -0.91, 18.06], [-9.28, -0.82, 18.19], [-3.94, -0.82, 18.19], [-0.01, -0.01, 19.15], [-5.35, -0.01, 19.15], [-1.42, 0.81, 20.12], [-6.76, 0.81, 20.12], [-2.67, -1.55, 20.25], [-6.75, -3.73, 20.25], [-8.01, -1.55, 20.25], [-4.09, 0.9, 20.25], [-2.68, 3.17, 20.37], [-5.34, -1.46, 20.37], [-5.34, -3.09, 21.33], [-2.68, 1.54, 21.34], [-2.7, -0.07, 22.34], [-7.95, -0.07, 22.31], [-0.05, -0.02, 22.39], [-6.62, 2.23, 22.45], [-5.31, 0.04, 22.33], [-1.27, 2.18, 22.42], [-3.95, 2.27, 22.56], [-6.63, -2.39, 22.56], [-2.65, -1.51, 23.62], [-8.03, -1.55, 23.49], [-4.08, -0.72, 24.59], [-9.42, -0.68, 24.34], [-5.37, -3.08, 24.53], [-1.34, -0.56, 24.58], [-2.63, 1.57, 24.62], [-6.77, -0.7, 24.64], [-5.35, 1.63, 24.75], [-8.1, -2.93, 24.84], [-10.56, -0.02, 25.63], [-5.38, 0.06, 25.45], [-5.88, -0.23, 27.06], [-2.42, 2.99, 26.58], [-9.03, 0.72, 26.5], [-8.0, -1.38, 26.84], [-6.85, 0.18, 41.12], [-9.31, -1.25, 40.43], [-7.24, 1.48, 38.91], [-5.91, -0.81, 38.9], [-4.55, 1.51, 38.67], [-1.87, 3.05, 36.87], [-7.29, -0.08, 36.9], [-4.58, 1.49, 35.46], [-5.91, -0.83, 34.72], [-7.25, 1.49, 34.72], [-8.58, -0.83, 33.98], [-5.86, 0.73, 32.53], [-3.3, 2.27, 32.45], [-8.57, -0.85, 30.98], [-7.34, 1.42, 30.54], [-5.97, -0.97, 30.59], [-3.36, 2.34, 28.52], [-5.64, 0.76, 28.88], [-1.51, 0.18, 41.12], [-3.97, -1.25, 40.43], [-1.9, 1.48, 38.91], [-3.25, 3.82, 38.9], [-7.21, -3.12, 38.67], [-4.53, -1.58, 36.87], [-1.95, -0.08, 36.9], [-7.24, -3.14, 35.46], [-3.25, 3.8, 34.72], [-1.91, 1.49, 34.72], [-3.24, -0.83, 33.98], [-0.58, 0.74, 32.57], [-5.93, -2.42, 32.66], [-3.3, -0.86, 30.8], [-1.79, 1.59, 30.43], [-3.19, 3.98, 30.42], [-6.99, -3.1, 29.54], [-1.3, 0.44, 28.18]], "relaxed_positions_A": [[-2.86, -1.48, 7.14], [-4.02, 0.65, 7.34], [-3.16, 3.27, 7.48], [-4.75, -2.67, 6.88], [-7.98, 1.53, 8.43], [-2.89, 1.68, 8.35], [-2.52, -0.12, 9.22], [-7.95, -0.04, 9.18], [-2.74, 4.59, 9.3], [-6.63, 2.3, 9.34], [-5.34, 0.01, 9.38], [-1.38, 2.18, 9.29], [-4.04, 2.1, 9.67], [-6.64, -2.39, 9.34], [-2.68, -1.54, 10.48], [-8.04, -1.56, 10.28], [-4.09, -0.66, 11.38], [-9.41, -0.73, 11.37], [-8.07, 1.51, 11.56], [-1.42, -0.69, 11.57], [-2.64, 1.53, 11.55], [-6.75, -0.71, 11.48], [-5.5, 1.63, 11.68], [-8.03, -3.03, 11.59], [-2.7, 4.61, 12.59], [-5.37, -0.0, 12.6], [-5.35, -1.64, 13.57], [-2.7, 2.99, 13.57], [-2.68, -1.55, 13.7], [-9.29, 0.63, 13.7], [-8.02, -1.55, 13.7], [-3.95, 0.63, 13.7], [-6.62, 0.72, 13.82], [-1.28, 0.72, 13.82], [-5.35, -3.1, 14.79], [-2.69, 1.53, 14.79], [-6.76, -2.28, 15.76], [-4.1, 2.35, 15.76], [-0.02, -0.01, 15.88], [-4.09, -2.19, 15.88], [-5.35, -0.01, 15.88], [-1.43, 2.44, 15.88], [-8.02, 0.08, 16.0], [-2.68, 0.08, 16.0], [-2.68, -1.55, 16.97], [-8.02, -1.55, 16.97], [-8.01, -3.18, 17.94], [-5.35, 1.45, 17.94], [-5.34, -3.09, 18.06], [-3.95, 3.72, 18.06], [-2.68, 1.54, 18.06], [-6.61, -0.91, 18.06], [-9.28, -0.82, 18.19], [-3.94, -0.82, 18.19], [-0.01, -0.01, 19.15], [-5.35, -0.01, 19.15], [-1.42, 0.81, 20.12], [-6.76, 0.81, 20.12], [-2.67, -1.55, 20.25], [-6.75, -3.73, 20.25], [-8.01, -1.55, 20.25], [-4.09, 0.9, 20.25], [-2.68, 3.17, 20.37], [-5.34, -1.46, 20.37], [-5.33, -3.1, 21.35], [-2.68, 1.54, 21.36], [-2.7, -0.09, 22.33], [-7.92, -0.1, 22.28], [-0.05, -0.02, 22.4], [-6.61, 2.22, 22.45], [-5.31, 0.03, 22.38], [-1.26, 2.17, 22.42], [-3.95, 2.27, 22.57], [-6.61, -2.41, 22.59], [-2.64, -1.52, 23.64], [-8.02, -1.55, 23.51], [-4.07, -0.71, 24.61], [-9.41, -0.65, 24.32], [-5.36, -3.08, 24.59], [-1.33, -0.57, 24.57], [-2.63, 1.58, 24.66], [-6.75, -0.7, 24.65], [-5.36, 1.63, 24.77], [-8.11, -2.93, 24.85], [-10.55, -0.03, 25.64], [-5.38, 0.06, 25.49], [-5.9, -0.23, 27.1], [-2.38, 2.98, 26.55], [-9.01, 0.72, 26.49], [-8.01, -1.41, 26.88], [-6.92, 0.1, 41.26], [-9.39, -1.32, 40.57], [-7.31, 1.41, 39.05], [-5.99, -0.89, 39.05], [-4.62, 1.43, 38.81], [-1.95, 2.98, 37.01], [-7.37, -0.16, 37.04], [-4.66, 1.41, 35.6], [-5.99, -0.9, 34.86], [-7.33, 1.41, 34.86], [-8.66, -0.9, 34.12], [-5.94, 0.65, 32.62], [-3.38, 2.18, 32.56], [-8.63, -0.91, 31.09], [-7.45, 1.4, 30.64], [-6.04, -1.08, 30.67], [-3.41, 2.22, 28.71], [-5.74, 0.69, 28.99], [-1.58, 0.1, 41.26], [-4.05, -1.32, 40.57], [-1.97, 1.41, 39.05], [-3.33, 3.74, 39.05], [-7.28, -3.2, 38.81], [-4.61, -1.65, 37.01], [-2.03, -0.16, 37.04], [-7.32, -3.22, 35.6], [-3.33, 3.73, 34.86], [-1.99, 1.41, 34.86], [-3.32, -0.9, 34.12], [-0.65, 0.66, 32.72], [-6.01, -2.49, 32.79], [-3.36, -0.91, 30.9], [-1.86, 1.48, 30.59], [-3.26, 3.9, 30.56], [-7.13, -3.18, 29.66], [-1.33, 0.34, 28.21]], "largest_force_eV_per_A": 0.063}, "notes_on_the_results": {"warnings": ["LaAlO₃'s bare levels, and so the dipole, are those of its partly filled plane, and may be far from a real surface's. So may the line-up, where the crystals hardly bond.", "The joined cell has rearranged, moving an atom of O in LaAlO₃ by 1.6 Å and an atom of Sn in CoSn₂ by 1.9 Å, and another search could end elsewhere.", "Alone, the slab of LaAlO₃ has rearranged, moving an atom of O by 1.4 Å, much as in the joined cell. Its bare levels are that slab's, and the work is measured against it.", "Alone, the slab of CoSn₂ has rearranged, moving an atom of Sn by 1.9 Å, much as in the joined cell. Its bare levels are that slab's, and the work is measured against it."]}, "run_times": ["structure search with the learned potential PET-MAD and D3 (126 atoms): 642 s on 16 vCPUs (AMD EPYC).", "r²SCAN+rVV10 potentials and edges of a bulk crystal in our DFT code (10 atoms): 9 s on 16 vCPUs (Intel Xeon).", "HSE06 band edges of a bulk crystal in our DFT code (10 atoms): 6 s on 16 vCPUs (AMD EPYC).", "r²SCAN+rVV10 relaxation of a slab in our DFT code, 7 runs (36 to 126 atoms): 49 to 548 s each on 16 vCPUs (AMD EPYC, Intel Xeon).", "r²SCAN+rVV10 single point of a slab in our DFT code, 7 runs (36 to 126 atoms): 37 to 226 s each on 16 vCPUs (AMD EPYC, Intel Xeon)."]}